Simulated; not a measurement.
{"reaction": "Ir(Me-amd)(CO)2 + SiH4 → Ir(SiH3)(CO)2 + HMe-amd", "what": "Silylation in the gas: the SiH3 of SiH4 takes the place of Me-amd on Ir, and that leaves with its H.", "abbreviations": {"HMe-amd": "N,N'-dimethylacetamidine, C4H10N2", "Me-amd": "N,N'-dimethylacetamidinate, C4H9N2"}, "about": "One reaction of two uncharged molecules in the gas. The first is a precursor for atomic layer or chemical vapour deposition, a fragment of one or the product of its earlier exchanges, and the other a co-reactant, etchant, by-product or radical that it may meet. Such reactions run where doses overlap, and are only analogues of those on a surface. The reaction was listed by rule, so the same pair may react faster in another way, and its molecules may never have been made. Each is taken as a monomer, though some, such as BH3 and many of Al's, dimerise. Formulas show which atoms are joined, and no multiple bonds.", "method": {"program": "PySCF 2.15.1, in Gaussian basis sets with density fitting. Elements beyond Kr have scalar-relativistic core potentials, and lighter ones no relativity.", "search": "The learned potential OrbMol-v2 searched each molecule's shapes, conformers and spins. It sought the path from random guesses with the bonds half made, and by drawing the free molecules together, and followed each saddle down on both sides. Isomers of one complex are taken to interconvert freely.", "structures": "The lowest few forms of each molecule and the lowest path's saddles were relaxed in ωB97X-D3(BJ), in def2-TZVP with def2-SVP on C and H. So were that path's intermediates, and the reactants' complex and the deepest one where the potential binds them by over 34 kJ/mol, in one whole spin. That functional also gave the harmonic vibrations (by finite differences), the dipoles, the Mayer bond orders and the Hirshfeld charges, whose free atoms are spherical, spin-restricted Hartree–Fock ones.", "energies": "Single points on those structures in def2-TZVPD, with no counterpoise correction. ωB97M-V is the main method, and each molecule has the spin that is lowest in it. Open shells are unrestricted, and so is a singlet saddle, pair's complex or molecule with a partly filled d shell, where ωB97X-D3(BJ) finds that lower. Those states were tested for stability only in that functional, from which the others start. The d⁰ molecules of Cr, Ru and Os were tested too, unless a doubt says otherwise, but are taken as open shells only where all four functionals prefer that by 8 kJ/mol or more, since exact exchange favours it. Other singlet molecules are restricted and untested. r²SCAN has no exact exchange, and usually puts barriers too low. Spin–orbit coupling is left out, but for the levels of free O, OH and halogen atoms, which are from separate first-order PBE0 runs in our DFT code.", "thermal_terms": "Ideal gases at 1 bar, of rigid rotors with unscaled harmonic vibrations, each in one conformer. The entropy of modes under about 100 cm⁻¹ is damped by Grimme's formula. All the methods share these terms.", "rates": "Transition-state theory from the free reactants over each saddle, with Eckart's tunnelling. That is in series with their meeting, as hard spheres 5 Å across, and with the products' parting, by detailed balance with such a meeting (or for a single product, with its falling apart at kT/h). They're forward rates, in the limit of high pressure, with any complex in a steady state. An error of 10 kJ/mol changes one eightfold at 300 °C. The shared entropies' error can be tenfold too, and isn't in the spread."}, "known_errors": ["Against measurements on small molecules, ωB97M-V missed three of our five marks. Its reaction enthalpies are off by 7 kJ/mol on average (8%) in 27 cases with no transition metal, which passed, and by 20 (24%) in 14 with one, which missed. Its 16 rates of abstraction are off threefold on average, which passed. Its 12 other rates are off twentyfold, and their changes between like cases by 106%, which missed. The worst are its only two of transition metals: Ti(NMe2)4 with NH3 is ten million times too slow, for no known reason, and Fe(CO)4 with H2, which changes spin, 20,000 times too fast. Its 20 activation energies are off by 7 kJ/mol (42%), which missed. In that order CCSD(T), which lacks that Ti case, is off by 6%, 16%, elevenfold, eightfold and 21%. Four more cases have no calculated rate. Nearly all the rates are of silanes and germanes, and none is of Mo, W, Ru, Rh or Ir, nor of an exchange between centres, a silylation, an addition to an oxo or a transfer of O.", "In 47 random cases with a rate, most of them small, a separate search from other random starts gave one over ten times higher in 1 (2%), by 300,000 times, and over ten times lower in 2.", "DFT refines only the potential's lowest saddle for a stage, unless that fails. "], "molecules": {"Ir(Me-amd)(CO)2": {"spin": "singlet", "reacting_bonds": ["Ir–N 2.08 Å, order 0.51; summed over that group's 2 donor atoms, 1.02"], "charges_e": ["Ir +0.06"], "dipole_D": 4.9, "symmetry_number": 1}, "SiH4": {"spin": "singlet", "reacting_bonds": ["H–Si 1.48 Å, order 0.96"], "dipole_D": 0.0, "symmetry_number": 12}, "Ir(SiH3)(CO)2": {"spin": "singlet", "reacting_bonds": ["Ir–Si 2.30 Å, order 1.12"], "charges_e": ["Ir -0.03"], "dipole_D": 1.93, "symmetry_number": 1}, "HMe-amd": {"spin": "singlet", "reacting_bonds": ["H–N 1.00 Å, order 0.97"], "dipole_D": 2.53, "symmetry_number": 1}}, "reaction_enthalpy_at_298_K_kJ_mol": {"ωB97M-V": 114.0, "PW6B95-D3(BJ)": 107.1, "PBE0-D3(BJ)": 109.5, "r²SCAN-D4": 114.2, "range": "7.1 kJ/mol, 6% of their mean size", "signs": "agree"}, "of_which_zero_point_kJ_mol": 9.5, "reaction_entropy_at_298_K_J_mol_K": 50.9, "ωB97M-V_reaction_free_energy_at_1_bar_kJ_mol": {"100 °C": 94.1, "200 °C": 87.7, "300 °C": 81.1, "400 °C": 74.3}, "paths": [{"whole_spin": "singlet", "tries": 128, "path": "The lowest found. A lower one may exist.", "stages": [{"saddle_between": "the reactants' complex and an intermediate that of the reacting bonds has only the old Ir–N and the new Ir–Si, by descents in DFT", "imaginary_mode_cm-1": "195i", "enthalpy_over_the_free_reactants_at_298_K_kJ_mol": {"ωB97M-V": 39.0, "PW6B95-D3(BJ)": 41.3, "PBE0-D3(BJ)": 30.8, "r²SCAN-D4": 32.1, "range": "10.5 kJ/mol, 29% of their mean size", "signs": "agree"}, "of_which_zero_point_kJ_mol": 4.0, "entropy_at_298_K_J_mol_K": -143.7, "parting": ["Ir–N 2.08 Å, order 0.51; summed over that group's 2 donor atoms, 0.94", "H–Si 1.56 Å, order 0.77"], "forming": ["Ir–Si 2.64 Å, order 0.38", "H–N 2.53 Å, order 0.00"], "other_bonds_between_the_two": ["Ir–H 1.95 Å, order 0.17"], "charge_on_the_first_reactants_atoms_e": 0.05, "structure_Å": "Ir 0.00 0.00 0.00; C -1.50 -1.65 2.41; H -1.11 -2.18 3.30; H -1.73 -2.41 1.66; H -2.44 -1.15 2.69; N -0.53 -0.72 1.87; C 0.33 0.01 2.57; C 0.51 -0.10 4.06; H 1.06 0.77 4.46; H 1.08 -1.01 4.30; H -0.46 -0.16 4.56; N 1.00 0.80 1.74; C 2.14 1.61 2.06; H 2.09 2.56 1.51; H 2.20 1.86 3.13; H 3.09 1.11 1.78; C -1.64 -0.23 -0.84; O -2.67 -0.38 -1.31; C 0.64 0.99 -1.46; O 1.04 1.62 -2.33; Si 1.09 -2.31 -0.66; H -0.10 -3.06 -0.20; H 1.60 -1.10 0.18; H 1.10 -2.12 -2.13; H 2.25 -3.20 -0.36"}, {"saddle_between": "an intermediate that of the reacting bonds has only the old Ir–N and the new Ir–Si and the products' complex, by descents in DFT", "imaginary_mode_cm-1": "700i", "enthalpy_over_the_free_reactants_at_298_K_kJ_mol": {"ωB97M-V": 59.0, "PW6B95-D3(BJ)": 57.9, "PBE0-D3(BJ)": 42.4, "r²SCAN-D4": 37.8, "range": "21.2 kJ/mol, 43% of their mean size", "signs": "agree"}, "of_which_zero_point_kJ_mol": 1.3, "entropy_at_298_K_J_mol_K": -151.6, "parting": ["Ir–N 2.05 Å, order 0.55; summed over that group's 2 donor atoms, 0.58", "H–Si 2.03 Å, order 0.21"], "forming": ["Ir–Si 2.35 Å, order 0.93", "H–N 1.60 Å, order 0.19"], "other_bonds_between_the_two": ["Ir–H 1.72 Å, order 0.47"], "charge_on_the_first_reactants_atoms_e": 0.04, "structure_Å": "Ir 0.00 0.00 0.00; C -0.56 -2.31 2.03; H -0.03 -3.27 2.17; H -1.33 -2.48 1.27; H -1.08 -2.07 2.97; N 0.33 -1.24 1.59; C 1.37 -0.89 2.39; C 1.57 -1.60 3.70; H 2.49 -1.29 4.20; H 1.61 -2.69 3.55; H 0.72 -1.39 4.38; N 2.13 0.08 1.96; C 3.14 0.69 2.81; H 3.54 1.58 2.29; H 2.75 1.03 3.79; H 3.99 0.01 2.99; C -1.01 -1.31 -1.05; O -1.73 -1.99 -1.62; C -0.03 1.30 -1.35; O -0.01 2.11 -2.16; Si -0.75 1.70 1.44; H -2.23 1.75 1.30; H -0.46 1.41 2.87; H -0.26 3.08 1.16; H 1.05 0.85 1.06"}], "lowest_complexes_found": [{"what": "the products' complex", "enthalpy_over_the_free_reactants_at_298_K_kJ_mol": {"ωB97M-V": -63.7, "PW6B95-D3(BJ)": -58.2, "PBE0-D3(BJ)": -69.5, "r²SCAN-D4": -60.4, "range": "11.3 kJ/mol, 18% of their mean size", "signs": "agree"}, "entropy_at_298_K_J_mol_K": -137.4, "parting": ["Ir–N 2.12 Å, order 0.44", "H–Si 3.19 Å, order 0.00"], "forming": ["Ir–Si 2.42 Å, order 0.84", "H–N 1.02 Å, order 0.92"], "other_bonds_between_the_two": ["C–Si 2.98 Å, order 0.13"], "charge_on_the_first_reactants_atoms_e": 0.08}, {"what": "an intermediate that of the reacting bonds has only the old Ir–N and the new Ir–Si", "enthalpy_over_the_free_reactants_at_298_K_kJ_mol": {"ωB97M-V": -59.4, "PW6B95-D3(BJ)": -40.5, "PBE0-D3(BJ)": -54.0, "r²SCAN-D4": -50.1, "range": "18.9 kJ/mol, 37% of their mean size", "signs": "agree"}, "entropy_at_298_K_J_mol_K": -137.1, "parting": ["Ir–N 2.10 Å, order 0.50; summed over that group's 2 donor atoms, 0.85", "H–Si 2.79 Å, order 0.06"], "forming": ["Ir–Si 2.40 Å, order 0.84", "H–N 2.86 Å, order 0.00"], "other_bonds_between_the_two": ["Ir–H 1.59 Å, order 0.85"], "charge_on_the_first_reactants_atoms_e": 0.19}]}], "rates": {"°C": [100, 200, 300, 400], "log10_rate_constant_cm3_per_molecule_and_s": {"ωB97M-V": [-23.0, -20.6, -19.3, -18.3], "PW6B95-D3(BJ)": [-22.5, -20.5, -19.2, -18.2], "PBE0-D3(BJ)": [-22.1, -19.1, -17.8, -17.1], "r²SCAN-D4": [-22.8, -19.3, -17.5, -16.8], "range": [0.9, 1.5, 1.8, 1.5]}, "ωB97M-V_log10_chance_per_collision": [-13.6, -11.3, -10.0, -9.1], "ωB97M-V_limited_at_300_°C_by": "a saddle", "ωB97M-V_tunnelling_factor_at_the_highest_saddle": [1.0, 1.0, 1.0, 1.0]}, "run_times": ["search over shapes, conformers and spins, with the learned potential OrbMol-v2, 4 runs (5 to 20 atoms): 13 to 117 s each on 4 vCPUs (AMD EPYC, Intel Xeon).", "ωB97X-D3(BJ) relaxations and vibrations, and single points in four functionals, in PySCF (20 atoms): 1,633 s on 16 vCPUs (AMD EPYC).", "ωB97X-D3(BJ) relaxations and vibrations, and single points in four functionals, in PySCF (5 atoms): 24 s on 4 vCPUs (AMD EPYC).", "ωB97X-D3(BJ) relaxations and vibrations, and single points in four functionals, in PySCF, 2 runs (9 to 16 atoms): 518 to 778 s each on 8 vCPUs (AMD EPYC, Intel Xeon).", "search for a reaction's path, with the learned potential OrbMol-v2, 2 runs (25 atoms): 666 to 1,057 s each on 16 vCPUs (AMD EPYC, Intel Xeon).", "ωB97X-D3(BJ) saddle search and vibrations, and single points in four functionals, in PySCF, 2 runs (25 atoms): 8,573 to 9,751 s each on 16 vCPUs (AMD EPYC).", "ωB97X-D3(BJ) relaxation of a complex, its vibrations, and single points in four functionals, in PySCF, 2 runs (25 atoms): 2,740 to 3,419 s each on 16 vCPUs (AMD EPYC)."]}